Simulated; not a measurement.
{"formula": "Cm(NO3)(SO4)·3H2O", "space_group": "P2_1/m", "property": "Bader charges", "method": {"name": "r²SCAN+rVV10, with Bader's analysis of the density", "program": "our DFT code", "known_error": "In our tests on over 100 crystals, our DFT code's and VASP's mean charges of an element differed by 0.01 e in the median, and by about 0.3 e at most, in perchlorates, where our DFT code's match a calculation with all the electrons."}, "notes": ["Sites are numbered by element in the order of the structure's list, and are given only where an element's atoms differ by 0.05 e or more.", "A Bader charge is not an oxidation state: in a salt it's usually smaller, and in an alloy it also counts how the atoms share the space.", "Our own script averages the atoms' charges, and gives any maximum of the density on a bond between two like atoms of a non-metal or metalloid to those atoms.", "The values leave out spin–orbit coupling.", "The remaining notes are on the crystal's structure and ground state.", "Nearly all the compounds of Cm from which the hull is built are copies of like elements' compounds, so a missing competing phase is likelier than usual.", "The gap in r²SCAN+rVV10 is typically 20 to 30% too narrow, by our tests.", "With spin–orbit coupling a gap in r²SCAN+rVV10 is usually too narrow, so it needn't be nearer the real one than the gap without.", "r²SCAN+rVV10 can choose the wrong magnetic order, or give one to a crystal that really has none."], "caution": "The crystal's structure or ground state is in some doubt; see the notes after the results.", "structure": {"cell": {"a": 6.078, "b": 6.947, "c": 8.866, "beta": 93.8}, "sites": [["N", "2e", 0.1775, 0.25, 0.023], ["H", "4f", 0.025, 0.0508, 0.2722], ["H", "4f", 0.102, 0.5847, 0.4054], ["H", "4f", 0.2773, 0.636, 0.0573], ["Cm", "2e", 0.3482, 0.25, 0.7117], ["S", "2e", 0.4999, 0.25, 0.3813], ["O", "2e", 0.079, 0.25, 0.1398], ["O", "2e", 0.2773, 0.25, 0.4416], ["O", "2e", 0.6814, 0.25, 0.8833], ["O", "2e", 0.6573, 0.25, 0.518], ["O", "4f", 0.0248, 0.0487, 0.6612], ["O", "4f", 0.2283, 0.0953, 0.9592], ["O", "4f", 0.4735, 0.578, 0.7127]], "relaxed_in": "r²SCAN+rVV10", "starting_structure": "a guess, made by putting other elements into another crystal's structure, with its cell estimated from like compounds, by learned potentials and a fit to DFT's volumes"}, "values": {"mean_charges_e": {"N": 0.9, "H": 0.64, "Cm": 2.3, "S": 4.08, "O": -1.11}, "charges_of_unlike_sites_e": {"O1": -0.54, "O2": -1.41, "O3": -1.25, "O4": -1.42, "O5": -1.24, "O6": -0.59, "O7": -1.42}, "mean_basin_volumes_Å3": {"N": 5.6, "H": 1.8, "Cm": 16.1, "S": 3.5, "O": 15.1}}, "ground_state": {"method": "r²SCAN+rVV10", "program": "our DFT code", "energy_above_hull_meV_per_atom": 0, "magnetic_order": "antiferromagnetic", "kind_of_order_is_decided_in_this_method": false}, "notes_on_the_results": {"notes": ["The remaining notes are on the crystal's structure and ground state.", "The magnetic order is undecided, since the lowest states are too close to rank with confidence.", "The gap depends on the order: in r²SCAN+rVV10 and on the same k-points, another state, with a net moment of 7.0 μB per formula unit, has a gap that is 0.07 eV narrower."]}, "run_times": {"this_property": ["Our DFT code, r²SCAN+rVV10 single point with Bader charges (38 atoms, 120 k-points, spin-polarised): 2.2 min on 16 vCPUs (Intel Xeon)."]}}